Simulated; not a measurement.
{"subject": "Diffusion of Cu along the Σ5 (310)[001] symmetric tilt boundary of Al (fcc)", "series": ["Solutes and the host's own atoms diffusing along the Σ5 (310)[001] symmetric tilt boundary of Al (fcc), in which the moving element changes", "Diffusion of Cu along grain boundaries of Al (fcc), in which the boundary changes", "Diffusion of Cu along the Σ5 (310)[001] symmetric tilt boundary of metals, in which the host changes"], "method": "Plane-wave PAW r²SCAN, at a cutoff of 450 eV, with no spin–orbit coupling, zero-point energy, tunnelling or entropy. The periodic cell has 176 sites and one defect, 10.2 Å from its images. Its size is fixed, as are the atoms at its second boundary, 14.3 Å away. The perfect crystal's cell has 108 sites, and meshes that are about as dense. A learned potential proposed the defect's forms and the hops between them, some of several atoms at once, within about 4.5 Å of the boundary. An optimiser of ours then relaxed on r²SCAN's forces the forms that might be lowest, and the forms and saddles of the lowest routes, aiming at 0.03 eV/Å, on 4 k-points and with a Gaussian smearing of 0.25 eV. Those runs had no spin. It passed by those of the host's hops that the potential, corrected by the case's DFT results, put about 0.3 eV or more under their route's top. Hops in which atoms pass from site to site in a ring round the cell were left out. Each relaxed hop was traced from end to end, in steps that move no atom by more than about 1 Å, so a short one may have no points but its ends and its top. No frequencies were calculated. Each energy is a single point on 19 k-points, with a search for lower electronic states, extrapolated from a smearing of 0.15 eV. There the program solves a few k-points and interpolates to the rest, and the search's trials take a coarser mesh. The other methods are such single points on r²SCAN's deciding structures, on 19 k-points, scaled to their own volume of Al: PBEsol (360 eV, lengths × 1.0048) and RPBE (360 eV, lengths × 1.0177). Lengths, charges and moments are r²SCAN's. A route is a chain of hops that carries Cu on without end, at least partly along the named direction, and its migration barrier is its highest point over that defect's lowest form. A guest and its vacancy or extra atom travel together, within about half the cell's width, so routes on which they part are left out. Each activation energy counts from the lowest state in its own cell, so where the boundary binds the mover it can have a higher one than the crystal and still carry more. An activation energy adds the cost of forming that defect from the lowest state of Cu in the same cell, with the host's atoms taken from or given to the perfect crystal.", "known_errors": "In random cases without a gap, a second search, twice as hard and on another potential, changed the easiest direction's value by 0.03 eV on average (2% of the mean value), and by over 0.1 eV in 4 of 32, and the other direction's by 0.02 eV on average (1% of the mean value), and by over 0.1 eV in 3 of 32. In tests, mostly of metals' grain boundaries, a new search in a cell of about twice the area changed the easiest direction's value by 0.15 eV on average (8% of the mean value), and by over 0.1 eV in 7 of 12, and the other direction's by 0.13 eV on average (6% of the mean value), and by over 0.1 eV in 3 of 11. One ordered boundary or interface at 0 K isn't a real one, which is more disordered and has many routes.", "lab_check": "This sort missed its lab check, of activation energies in metals. Differences between guests in one metal were off by 0.41 eV, or 148% of their measured size. Differences between metals' self-diffusion were off by 0.50 eV, or 54% of their measured size. Most guests' measurements are of the triple product, which includes segregation, and were compared with the route's top over the guest in the perfect crystal. The median of three of our higher-energy boundaries stood for a polycrystal. Each was taken in its easiest direction, though a real polycrystal needs the harder ones too.", "clean_boundary": {"method": "r²SCAN", "crystal": "fcc", "sigma": 5, "disorientation_deg": 36.87, "energy_J_m2": 0.631, "excess_volume_A": 0.43, "work_of_separation_J_m2": 1.7, "roomiest_hole_radius_A": 2.3, "roomiest_hole_radius_in_the_bulk_A": 2.0, "repeat_in_coincidence_cells": 1, "found_by": "A search of 11,416 trials on interatomic potentials, ranked by the learned PET-MAD, varied the grains' slide, the boundary's number of atoms and its repeat, at the crystal's composition. r²SCAN relaxed the lowest candidates, and this is the lowest of those that ended soundly, or the simplest that ties with it."}, "in_the_perfect_crystal": [{"defect": "Cu on a site", "searched": {"PET-MAD": {"starts": 5, "forms": 1}, "r²SCAN": {"forms": 1}}, "forms": [{"form": "A", "Cu": {"neighbours_A": {"Al": [2.77, 2.77, 2.78, 2.78, 2.78, 2.78, 2.79, 2.79, 2.79, 2.79, 2.79, 2.79]}, "next_atom_beyond_those_A": 3.99, "Voronoi_volume_A3": 15.3, "from_the_nearest_Al_site_A": 0.01}, "over_the_lowest_form_eV": {"r²SCAN": 0.0}}], "lowest_form_over_the_lowest_state_of_Cu_here_eV": {"r²SCAN": 0.0, "PBEsol": 0.0, "RPBE": 0.0}}, {"defect": "Cu in place of Al, with one Al vacancy", "searched": {"PET-MAD": {"starts": 20, "forms": 4, "paths": 6}, "r²SCAN": {"forms": 4, "paths": 2}}, "forms": [{"form": "A", "Cu": {"neighbours_A": {"Al": [2.73, 2.75, 2.75, 2.75, 2.75, 2.75, 2.75, 2.76, 2.76, 2.78, 2.79]}, "next_atom_beyond_those_A": 3.96, "Voronoi_volume_A3": 15.8, "from_the_nearest_Al_site_A": 0.06}, "emptiest_Al_site_before_it_was_emptied": {"neighbours_A": {"Al": [2.82, 2.82, 2.82, 2.82, 2.82, 2.82, 2.82, 2.82, 2.82, 2.82, 2.82, 2.82]}, "next_atom_beyond_those_A": 3.99, "Voronoi_volume_A3": 15.9}, "nearest_atom_to_that_site_now_A": 2.71, "Cu_to_that_A": 2.89, "over_the_lowest_form_eV": {"r²SCAN": 0.0}}, {"form": "B", "Cu": {"neighbours_A": {"Al": [2.76, 2.77, 2.77, 2.77, 2.78, 2.78, 2.79, 2.79, 2.8, 2.8, 2.8, 2.82]}, "next_atom_beyond_those_A": 3.98, "Voronoi_volume_A3": 15.3, "from_the_nearest_Al_site_A": 0.04}, "emptiest_Al_site_before_it_was_emptied": {"neighbours_A": {"Al": [2.82, 2.82, 2.82, 2.82, 2.82, 2.82, 2.82, 2.82, 2.82, 2.82, 2.82, 2.82]}, "next_atom_beyond_those_A": 3.99, "Voronoi_volume_A3": 15.9}, "nearest_atom_to_that_site_now_A": 2.78, "Cu_to_that_A": 5.61, "over_the_lowest_form_eV": {"r²SCAN": 0.02}}], "lowest_form_over_the_lowest_state_of_Cu_here_eV": {"r²SCAN": 0.73, "PBEsol": 0.75, "RPBE": 0.64}, "main_hops": [{"hop": 1, "between_forms": ["A", "A"], "atoms_that_move_A": [["Cu", 2.95]], "Cu_at_the_top": {"neighbours_A": {"Al": [2.47, 2.47, 2.47, 2.47, 3.02, 3.02, 3.04, 3.04]}, "next_atom_beyond_those_A": 3.71, "Voronoi_volume_A3": 18.8}, "top_over_its_two_ends_eV": {"r²SCAN": [0.65, 0.65]}, "top_over_the_lowest_form_eV": {"r²SCAN": 0.65}}], "lowest_route_in_any_direction": {"hops_in_a_repeat": 4, "repeat_A": 2.83, "highest_hop": 1, "migration_barrier_eV": {"r²SCAN": 0.65, "PBEsol": 0.59, "RPBE": 0.51}}}, {"defect": "Cu as an interstitial, or on a site beside an interstitial Al atom", "not_calculated": "The learned potential put this defect's forms, and any routes that it found, over 1 eV above another's."}], "at_the_boundary": [{"defect": "Cu on a site", "searched": {"PET-MAD": {"starts": 24, "forms": 8}, "r²SCAN": {"forms": 2}}, "forms": [{"form": "A", "Cu": {"height_A": 0.0, "neighbours_A": {"Al": [2.63, 2.63, 2.63, 2.64, 2.66, 2.66, 2.68, 2.69, 2.78, 2.78]}, "next_atom_beyond_those_A": 3.86, "Voronoi_volume_A3": 14.6, "from_the_nearest_Al_site_A": 0.08}, "over_the_lowest_form_eV": {"r²SCAN": 0.0}}, {"form": "B", "Cu": {"height_A": 1.37, "neighbours_A": {"Al": [2.5, 2.6, 2.63, 2.64, 2.64, 2.71, 2.74, 2.74, 2.9, 2.9]}, "next_atom_beyond_those_A": 3.8, "Voronoi_volume_A3": 15.2, "from_the_nearest_Al_site_A": 0.12}, "over_the_lowest_form_eV": {"r²SCAN": 0.05}}], "lowest_form_over_the_lowest_state_of_Cu_here_eV": {"r²SCAN": 0.11, "PBEsol": 0.19, "RPBE": 0.1}}, {"defect": "Cu in place of Al, with one Al vacancy", "searched": {"PET-MAD": {"starts": 175, "forms": 202, "paths": 1712}, "r²SCAN": {"forms": 25, "paths": 22, "further_tops_looked_at": 36}}, "forms": [{"form": "A", "Cu": {"height_A": 0.04, "neighbours_A": {"Al": [2.57, 2.57, 2.58, 2.59, 2.59, 2.59, 2.6, 2.7, 2.71]}, "next_atom_beyond_those_A": 3.77, "Voronoi_volume_A3": 14.1, "from_the_nearest_Al_site_A": 0.09}, "emptiest_Al_site_before_it_was_emptied": {"height_A": 1.29, "neighbours_A": {"Al": [2.57, 2.71, 2.73, 2.73, 2.77, 2.79, 2.83, 2.83, 2.97, 2.97]}, "next_atom_beyond_those_A": 3.87, "Voronoi_volume_A3": 16.9}, "nearest_atom_to_that_site_now_A": 2.1, "Cu_to_that_A": 2.88, "over_the_lowest_form_eV": {"r²SCAN": 0.0}}, {"form": "B", "Cu": {"height_A": 1.36, "neighbours_A": {"Al": [2.49, 2.59, 2.62, 2.63, 2.64, 2.72, 2.73, 2.73, 2.88, 2.98]}, "next_atom_beyond_those_A": 3.79, "Voronoi_volume_A3": 15.2, "from_the_nearest_Al_site_A": 0.11}, "emptiest_Al_site_before_it_was_emptied": {"height_A": 1.29, "neighbours_A": {"Al": [2.57, 2.71, 2.73, 2.73, 2.77, 2.79, 2.83, 2.83, 2.97, 2.97]}, "next_atom_beyond_those_A": 3.87, "Voronoi_volume_A3": 16.9}, "nearest_atom_to_that_site_now_A": 2.24, "Cu_to_that_A": 4.83, "over_the_lowest_form_eV": {"r²SCAN": 0.21}}, {"form": "C", "Cu": {"height_A": 0.02, "neighbours_A": {"Al": [2.45, 2.45, 2.47, 2.49, 2.49, 2.66, 2.67, 2.97, 3.02]}, "next_atom_beyond_those_A": 4.05, "Voronoi_volume_A3": 15.1, "from_the_nearest_Al_site_A": 2.28}, "emptiest_Al_site_before_it_was_emptied": {"height_A": 1.29, "neighbours_A": {"Al": [2.57, 2.71, 2.73, 2.73, 2.77, 2.79, 2.83, 2.83, 2.97, 2.97]}, "next_atom_beyond_those_A": 3.87, "Voronoi_volume_A3": 16.9}, "nearest_atom_to_that_site_now_A": 2.24, "Cu_to_that_A": 2.45, "over_the_lowest_form_eV": {"r²SCAN": 0.47}}, {"form": "D", "Cu": {"height_A": 2.69, "neighbours_A": {"Al": [2.59, 2.59, 2.6, 2.61, 2.62, 2.64, 2.65, 2.74, 2.81]}, "next_atom_beyond_those_A": 3.7, "Voronoi_volume_A3": 15.7, "from_the_nearest_Al_site_A": 0.33}, "emptiest_Al_site_before_it_was_emptied": {"height_A": 1.29, "neighbours_A": {"Al": [2.57, 2.71, 2.73, 2.73, 2.77, 2.79, 2.83, 2.83, 2.97, 2.97]}, "next_atom_beyond_those_A": 3.87, "Voronoi_volume_A3": 16.9}, "nearest_atom_to_that_site_now_A": 1.99, "Cu_to_that_A": 4.02, "host_atoms_well_off_their_sites": 1, "over_the_lowest_form_eV": {"r²SCAN": 0.62}}, {"form": "E", "Cu": {"height_A": 1.75, "neighbours_A": {"Al": [2.54, 2.55, 2.55, 2.56, 2.62, 2.64, 2.67, 2.77, 2.98]}, "next_atom_beyond_those_A": 3.71, "Voronoi_volume_A3": 15.5, "from_the_nearest_Al_site_A": 1.48}, "emptiest_Al_site_before_it_was_emptied": {"height_A": 1.29, "neighbours_A": {"Al": [2.57, 2.71, 2.73, 2.73, 2.77, 2.79, 2.83, 2.83, 2.97, 2.97]}, "next_atom_beyond_those_A": 3.87, "Voronoi_volume_A3": 16.9}, "nearest_atom_to_that_site_now_A": 1.91, "Cu_to_that_A": 3.84, "host_atoms_well_off_their_sites": 2, "over_the_lowest_form_eV": {"r²SCAN": 0.68}}], "lowest_form_over_the_lowest_state_of_Cu_here_eV": {"r²SCAN": 0.52, "PBEsol": 0.57, "RPBE": 0.46}, "main_hops": [{"hop": 1, "between_forms": ["one that isn't listed", "C"], "atoms_that_move_A": [["Al", 1.94]], "Al_at_the_top": {"height_A": 0.01, "neighbours_A": {"Cu": [2.48], "Al": [2.61, 2.72, 2.94, 3.08, 3.13, 3.13, 3.18]}, "next_atom_beyond_those_A": 3.3, "Voronoi_volume_A3": 20.2}, "top_over_the_lowest_form_eV": {"r²SCAN": 0.62}}, {"hop": 2, "between_forms": ["C", "B"], "atoms_that_move_A": [["Cu", 2.47]], "Cu_at_the_top": {"height_A": 0.76, "neighbours_A": {"Al": [2.42, 2.43, 2.45, 2.48, 2.64, 2.66, 2.89, 3.03]}, "next_atom_beyond_those_A": 3.36, "Voronoi_volume_A3": 15.7}, "top_over_its_two_ends_eV": {"r²SCAN": [0.25, 0.51]}, "top_over_the_lowest_form_eV": {"r²SCAN": 0.72}}, {"hop": 3, "between_forms": ["one that isn't listed", "one that isn't listed"], "atoms_that_move_A": [["Al", 1.77]], "Al_at_the_top": {"height_A": 0.88, "neighbours_A": {"Cu": [2.48], "Al": [2.6, 2.61, 2.67, 2.69, 2.76]}, "next_atom_beyond_those_A": 3.08, "Voronoi_volume_A3": 17.3}, "top_over_the_lowest_form_eV": {"r²SCAN": 0.86}}, {"hop": 4, "between_forms": ["one that isn't listed", "one that isn't listed"], "atoms_that_move_A": [["Cu", 2.18]], "Cu_at_the_top": {"height_A": 1.13, "neighbours_A": {"Al": [2.49, 2.51, 2.53, 2.56, 2.57]}, "next_atom_beyond_those_A": 2.94, "Voronoi_volume_A3": 16.9}, "top_over_the_lowest_form_eV": {"r²SCAN": 0.87}}, {"hop": 5, "between_forms": ["D", "E"], "atoms_that_move_A": [["Cu", 2.05]], "Cu_at_the_top": {"height_A": 2.18, "neighbours_A": {"Al": [2.48, 2.48, 2.54, 2.61, 2.65, 2.71, 2.75]}, "next_atom_beyond_those_A": 3.03, "Voronoi_volume_A3": 16.0}, "top_over_its_two_ends_eV": {"r²SCAN": [0.24, 0.19]}, "top_over_the_lowest_form_eV": {"r²SCAN": 0.87}}, {"hop": 6, "between_forms": ["one that isn't listed", "one that isn't listed"], "atoms_that_move_A": [["Al", 3.69]], "Al_at_the_top": {"height_A": 1.07, "neighbours_A": {"Cu": [2.38], "Al": [2.6, 2.68, 2.69, 2.78, 2.79]}, "next_atom_beyond_those_A": 3.15, "Voronoi_volume_A3": 18.8}, "top_over_the_lowest_form_eV": {"r²SCAN": 0.87}}], "lowest_route_along_[001]": {"hops_in_a_repeat": 10, "repeat_A": {"[001]": 3.99, "[1-30]": 0.0}, "highest_hop": 2, "migration_barrier_eV": {"r²SCAN": 0.72, "PBEsol": 0.71, "RPBE": 0.61}}, "lowest_route_along_[1-30]": {"hops_in_a_repeat": 16, "repeat_A": {"[001]": 0.0, "[1-30]": 6.32}, "highest_hop": 6, "migration_barrier_eV": {"r²SCAN": 0.87, "PBEsol": 0.8, "RPBE": 0.74}}}, {"defect": "Cu as an interstitial, or on a site beside an interstitial Al atom", "searched": {"PET-MAD": {"starts": 133, "forms": 55, "paths": 710}, "r²SCAN": {"forms": 9, "paths": 7, "further_tops_looked_at": 19}}, "forms": [{"form": "A", "Cu": {"height_A": 0.01, "neighbours_A": {"Al": [2.43, 2.44, 2.52, 2.52, 2.52, 2.52, 2.52, 2.7, 2.7]}, "next_atom_beyond_those_A": 3.28, "Voronoi_volume_A3": 12.9, "from_the_nearest_Al_site_A": 2.25}, "over_the_lowest_form_eV": {"r²SCAN": 0.0}}, {"form": "B", "Cu": {"height_A": 1.41, "neighbours_A": {"Al": [2.5, 2.51, 2.58, 2.59, 2.6, 2.62, 2.7, 2.78, 2.78, 3.16]}, "next_atom_beyond_those_A": 3.68, "Voronoi_volume_A3": 14.7, "from_the_nearest_Al_site_A": 0.28}, "Al_atom_farthest_off_a_site": {"height_A": 0.2, "neighbours_A": {"Cu": [2.5], "Al": [2.58, 2.6, 2.64, 2.65, 2.65, 2.68, 2.81, 2.86, 2.99]}, "next_atom_beyond_those_A": 3.32, "Voronoi_volume_A3": 14.6, "from_the_nearest_Al_site_A": 2.11}, "Cu_to_that_A": 2.5, "host_atoms_well_off_their_sites": 1, "over_the_lowest_form_eV": {"r²SCAN": 0.5}}, {"form": "C", "Cu": {"height_A": 2.1, "neighbours_A": {"Al": [2.56, 2.62, 2.63, 2.63, 2.64, 2.69, 2.71, 2.71, 2.77, 2.8]}, "next_atom_beyond_those_A": 3.6, "Voronoi_volume_A3": 14.8, "from_the_nearest_Al_site_A": 0.31}, "Al_atom_farthest_off_a_site": {"height_A": 0.2, "neighbours_A": {"Al": [2.56, 2.61, 2.62, 2.64, 2.66, 2.68, 2.7, 2.85, 2.93, 2.93]}, "next_atom_beyond_those_A": 3.37, "Voronoi_volume_A3": 15.0, "from_the_nearest_Al_site_A": 2.15}, "Cu_to_that_A": 4.6, "host_atoms_well_off_their_sites": 1, "over_the_lowest_form_eV": {"r²SCAN": 0.73}}, {"form": "D", "Cu": {"height_A": 0.25, "neighbours_A": {"Al": [2.51, 2.54, 2.55, 2.6, 2.63, 2.64, 2.64, 2.67, 2.67]}, "next_atom_beyond_those_A": 3.26, "Voronoi_volume_A3": 14.4, "from_the_nearest_Al_site_A": 1.89}, "host_atoms_well_off_their_sites": 3, "over_the_lowest_form_eV": {"r²SCAN": 0.95}}], "lowest_form_over_the_lowest_state_of_Cu_here_eV": {"r²SCAN": 0.0, "PBEsol": 0.0, "RPBE": 0.0}, "main_hops": [{"hop": 1, "between_forms": ["A", "B"], "atoms_that_move_A": [["Cu", 2.3], ["Al", 2.2]], "Cu_at_the_top": {"height_A": 0.8, "neighbours_A": {"Al": [2.45, 2.47, 2.49, 2.49, 2.5, 2.66, 2.71, 2.96]}, "next_atom_beyond_those_A": 3.25, "Voronoi_volume_A3": 14.8}, "top_over_its_two_ends_eV": {"r²SCAN": [0.64, 0.13]}, "top_over_the_lowest_form_eV": {"r²SCAN": 0.64}}, {"hop": 2, "between_forms": ["B", "B"], "atoms_that_move_A": [["Al", 2.2], ["Al", 2.2], ["Al", 0.87], ["Al", 0.87]], "Al_at_the_top": {"height_A": 0.31, "neighbours_A": {"Cu": [2.52], "Al": [2.57, 2.6, 2.73, 2.75, 2.77, 2.79, 2.84, 2.9, 3.17]}, "next_atom_beyond_those_A": 3.41, "Voronoi_volume_A3": 15.9}, "top_over_its_two_ends_eV": {"r²SCAN": [0.22, 0.22]}, "top_over_the_lowest_form_eV": {"r²SCAN": 0.73}}, {"hop": 3, "between_forms": ["D", "C"], "atoms_that_move_A": [["Cu", 2.11], ["Al", 1.78], ["Al", 1.19]], "Cu_at_the_top": {"height_A": 1.34, "neighbours_A": {"Al": [2.49, 2.5, 2.52, 2.52, 2.63, 2.74, 2.76]}, "next_atom_beyond_those_A": 3.08, "Voronoi_volume_A3": 15.7}, "top_over_its_two_ends_eV": {"r²SCAN": [0.34, 0.56]}, "top_over_the_lowest_form_eV": {"r²SCAN": 1.28}}], "lowest_route_along_[001]": {"hops_in_a_repeat": 3, "repeat_A": {"[001]": 4.0, "[1-30]": 0.0}, "highest_hop": 2, "migration_barrier_eV": {"r²SCAN": 0.73, "PBEsol": 0.64, "RPBE": 0.54}}, "lowest_route_along_[1-30]": {"hops_in_a_repeat": 5, "repeat_A": {"[001]": 0.0, "[1-30]": 6.32}, "highest_hop": 3, "migration_barrier_eV": {"r²SCAN": 1.28, "PBEsol": 1.16, "RPBE": 0.97}}}], "result": {"in the perfect crystal": {"carried_in_r²SCAN_by": "Cu in place of Al, with one Al vacancy", "activation_energy_eV": {"r²SCAN": 1.39, "PBEsol": 1.34, "RPBE": 1.14}}, "along [001]": {"carried_in_r²SCAN_by": "Cu as an interstitial, or on a site beside an interstitial Al atom", "activation_energy_eV": {"r²SCAN": 0.73, "PBEsol": 0.64, "RPBE": 0.54}}, "along [1-30]": {"carried_in_r²SCAN_by": "Cu as an interstitial, or on a site beside an interstitial Al atom", "activation_energy_eV": {"r²SCAN": 1.28, "PBEsol": 1.16, "RPBE": 0.97}}, "segregation_energy_eV_negative_if_bound": {"r²SCAN": -0.44, "PBEsol": -0.49, "RPBE": -0.34}, "easiest_top_over_the_lowest_state_in_the_perfect_crystal_eV": {"r²SCAN": 0.29, "PBEsol": 0.16, "RPBE": 0.2}, "easiest_direction_less_the_perfect_crystal_eV": {"r²SCAN": -0.66, "PBEsol": -0.69, "RPBE": -0.6}, "agreement": "The methods agree on the sign. In r²SCAN, PBEsol and RPBE the activation energy is lower along the boundary. They span 0.09 eV, or 13% of the largest.", "with_the_segregation_energy_counted": {"about": "That difference plus the segregation energy is the change in the activation energy of the flux of Cu, while it's dilute and in equilibrium with the perfect crystal. A strongly bound one soon fills its sites, and then gains less.", "easiest_direction_less_the_perfect_crystal_eV": {"r²SCAN": -1.1, "PBEsol": -1.18, "RPBE": -0.94}, "agreement": "The methods agree on the sign. In r²SCAN, PBEsol and RPBE that flux has a lower activation energy along the boundary. They span 0.24 eV, or 20% of the largest."}, "log10_rates": {"about": "The common logarithm of (kT/h) exp(−E/kT), per second, with that activation energy as E. The prefactor is assumed, and entropies and correlation are left out, so it may be off by a few powers of ten.", "at_100_C": {"easiest direction": {"r²SCAN": 3.0, "PBEsol": 4.2, "RPBE": 5.6, "spread": 2.6}, "perfect crystal": {"r²SCAN": -5.9, "PBEsol": -5.2, "RPBE": -2.5, "spread": 3.4}}, "at_400_C": {"easiest direction": {"r²SCAN": 7.7, "PBEsol": 8.4, "RPBE": 9.1, "spread": 1.4}, "perfect crystal": {"r²SCAN": 2.7, "PBEsol": 3.1, "RPBE": 4.6, "spread": 1.9}}}}, "structures": {"of": "Cu as an interstitial, or on a site beside an interstitial Al atom, at the boundary, relaxed in r²SCAN", "cell_A": [[7.9893, 6.3161, 0.0], [-7.9893, 6.3161, 0.0], [0.0, 0.0, 28.652]], "boundary_at_z_A": 14.33, "symbols": "Al Al Al Al Al Al Al Al Al Al Al Al Al Al Al Al Al Al Al Al Al Al Al Al Al Al Al Al Al Al Al Al Al Al Al Al Al Al Al Al Al Al Al Al Al Al Al Al Al Al Al Al Al Al Al Al Al Al Al Al Al Al Al Al Al Al Al Al Al Al Al Al Al Al Al Al Al Al Al Al Al Al Al Al Al Al Al Al Al Al Al Al Al Al Al Al Al Al Al Al Al Al Al Al Al Al Al Al Al Al Al Al Al Al Al Al Al Al Al Al Al Al Al Al Al Al Al Al Al Al Al Al Al Al Al Al Al Al Al Al Al Al Al Al Al Al Al Al Al Al Al Al Al Al Al Al Al Al Al Al Al Al Al Al Al Al Al Al Al Al Al Al Al Al Al Al Cu", "lowest_form_A": [[-1.0, 7.19, 0.0], [-3.0, 9.24, 0.0], [-3.0, 11.72, 1.29], [-1.0, 9.78, 1.79], [-1.0, 9.78, 26.86], [-3.0, 11.72, 27.37], [3.0, 0.87, 0.0], [1.0, 2.93, 0.0], [1.0, 5.41, 1.29], [3.0, 3.46, 1.79], [3.0, 3.46, 26.86], [1.0, 5.41, 27.37], [3.0, 7.19, 0.0], [1.0, 9.24, 0.0], [1.0, 11.72, 1.29], [3.0, 9.78, 1.79], [3.0, 9.78, 26.86], [1.0, 11.72, 27.37], [6.99, 7.19, 0.0], [4.99, 9.24, 0.0], [4.99, 11.72, 1.29], [6.99, 9.78, 1.79], [6.99, 9.78, 26.86], [4.99, 11.72, 27.37], [-3.0, 7.89, 2.37], [-1.0, 12.34, 3.03], [-3.0, 10.41, 3.72], [-1.0, 8.52, 4.29], [-2.99, 6.64, 4.93], [-0.99, 11.06, 5.56], [-2.99, 9.16, 6.2], [-0.99, 7.26, 6.82], [-2.99, 11.69, 7.45], [-0.99, 9.78, 8.08], [-2.99, 7.88, 8.72], [-0.99, 12.31, 9.35], [-2.99, 10.45, 9.95], [-0.98, 8.52, 10.57], [-2.99, 6.6, 11.26], [-0.98, 11.06, 11.93], [-2.98, 9.24, 12.35], [-0.92, 7.2, 13.01], [-2.99, 11.84, 14.37], [-0.92, 7.21, 15.64], [-2.99, 9.24, 16.29], [-0.98, 11.07, 16.71], [-2.98, 6.6, 17.39], [-0.99, 8.53, 18.08], [-2.99, 10.45, 18.7], [-1.0, 12.31, 19.3], [-2.99, 7.88, 19.93], [-0.99, 9.79, 20.56], [-2.99, 11.69, 21.2], [-1.0, 7.26, 21.83], [-2.99, 9.16, 22.45], [-1.0, 11.06, 23.09], [-2.99, 6.64, 23.72], [-1.0, 8.52, 24.36], [-2.99, 10.41, 24.94], [-1.0, 12.34, 25.62], [-3.0, 7.89, 26.28], [1.0, 1.57, 2.37], [2.99, 6.02, 3.03], [1.0, 4.09, 3.71], [3.0, 2.21, 4.29], [1.0, 0.32, 4.94], [3.0, 4.74, 5.56], [1.0, 2.84, 6.2], [3.0, 0.94, 6.82], [1.0, 5.36, 7.47], [3.0, 3.47, 8.08], [1.0, 1.57, 8.72], [3.0, 5.99, 9.35], [1.01, 4.09, 10.02], [3.0, 2.21, 10.57], [0.99, 0.29, 11.23], [3.0, 4.75, 11.93], [1.03, 2.86, 12.54], [2.94, 0.88, 13.01], [1.0, 5.44, 14.34], [3.09, 3.39, 14.32], [2.94, 0.9, 15.64], [1.03, 2.87, 16.11], [3.0, 4.75, 16.72], [0.99, 0.29, 17.42], [3.0, 2.21, 18.08], [1.01, 4.1, 18.63], [3.0, 6.0, 19.3], [1.0, 1.57, 19.93], [3.0, 3.47, 20.57], [1.0, 5.37, 21.18], [3.0, 0.94, 21.83], [1.0, 2.84, 22.45], [3.0, 4.74, 23.09], [1.0, 0.32, 23.71], [3.0, 2.21, 24.36], [1.0, 4.09, 24.94], [3.0, 6.03, 25.62], [1.0, 1.57, 26.28], [1.0, 7.89, 2.37], [2.99, 12.34, 3.03], [1.0, 10.41, 3.71], [3.0, 8.53, 4.29], [1.0, 6.64, 4.94], [3.0, 11.06, 5.56], [1.0, 9.16, 6.2], [3.0, 7.26, 6.82], [1.0, 11.68, 7.47], [3.0, 9.78, 8.1], [1.01, 7.89, 8.72], [3.0, 12.3, 9.35], [1.0, 10.41, 10.02], [3.0, 8.54, 10.59], [1.03, 6.61, 11.23], [3.01, 11.06, 11.93], [0.99, 9.17, 12.54], [2.99, 7.22, 13.03], [1.02, 11.76, 14.35], [2.99, 9.69, 14.32], [2.99, 7.23, 15.62], [0.99, 9.18, 16.11], [3.01, 11.06, 16.72], [1.02, 6.61, 17.42], [3.0, 8.54, 18.06], [1.0, 10.41, 18.63], [3.0, 12.3, 19.3], [1.01, 7.89, 19.93], [3.0, 9.79, 20.56], [1.0, 11.68, 21.18], [3.0, 7.26, 21.83], [1.0, 9.16, 22.45], [3.0, 11.06, 23.09], [1.0, 6.64, 23.71], [3.0, 8.52, 24.36], [1.0, 10.41, 24.94], [3.0, 12.34, 25.62], [1.0, 7.89, 26.28], [4.99, 7.89, 2.37], [6.99, 12.34, 3.03], [5.0, 10.41, 3.72], [6.99, 8.53, 4.29], [4.99, 6.64, 4.93], [6.99, 11.06, 5.56], [5.0, 9.16, 6.21], [7.0, 7.26, 6.82], [5.0, 11.68, 7.46], [7.0, 9.78, 8.1], [5.0, 7.88, 8.74], [7.0, 12.3, 9.35], [5.0, 10.42, 10.01], [7.0, 8.54, 10.59], [5.0, 6.6, 11.28], [7.0, 11.05, 11.93], [5.0, 9.16, 12.53], [7.02, 7.22, 13.03], [5.01, 11.61, 14.4], [7.02, 9.69, 14.32], [7.02, 7.23, 15.62], [5.0, 9.16, 16.13], [7.0, 11.06, 16.72], [5.0, 6.6, 17.37], [7.0, 8.54, 18.06], [5.0, 10.42, 18.64], [7.0, 12.3, 19.3], [5.0, 7.89, 19.91], [7.0, 9.79, 20.56], [5.0, 11.68, 21.19], [6.99, 7.26, 21.82], [5.0, 9.16, 22.44], [6.99, 11.06, 23.09], [5.0, 6.64, 23.72], [6.99, 8.52, 24.36], [5.0, 10.41, 24.94], [6.99, 12.34, 25.62], [4.99, 7.89, 26.28], [-1.06, 9.71, 14.32], [-2.98, 7.8, 14.32]], "top_of_the_easiest_route_A": [[-1.0, 7.19, 0.0], [-3.0, 9.24, 0.0], [-3.0, 11.72, 1.29], [-1.0, 9.78, 1.79], [-1.0, 9.78, 26.86], [-3.0, 11.72, 27.37], [3.0, 0.87, 0.0], [1.0, 2.93, 0.0], [1.0, 5.41, 1.29], [3.0, 3.46, 1.79], [3.0, 3.46, 26.86], [1.0, 5.41, 27.37], [3.0, 7.19, 0.0], [1.0, 9.24, 0.0], [1.0, 11.72, 1.29], [3.0, 9.78, 1.79], [3.0, 9.78, 26.86], [1.0, 11.72, 27.37], [6.99, 7.19, 0.0], [4.99, 9.24, 0.0], [4.99, 11.72, 1.29], [6.99, 9.78, 1.79], [6.99, 9.78, 26.86], [4.99, 11.72, 27.37], [-3.0, 7.88, 2.37], [-1.0, 12.32, 3.04], [-3.0, 10.38, 3.71], [-1.0, 8.49, 4.29], [-3.0, 6.6, 4.93], [-1.0, 11.01, 5.56], [-3.0, 9.11, 6.2], [-1.0, 7.2, 6.81], [-3.0, 11.62, 7.47], [-1.0, 9.72, 8.07], [-2.99, 7.8, 8.72], [-1.0, 12.23, 9.35], [-2.97, 10.32, 10.01], [-1.0, 8.43, 10.54], [-1.0, 10.95, 11.92], [-2.92, 9.01, 12.52], [0.61, 7.42, 14.63], [-2.98, 11.75, 14.43], [-0.94, 9.71, 14.37], [-2.09, 7.24, 14.97], [-2.98, 9.36, 16.23], [-0.98, 11.14, 16.76], [-2.96, 6.72, 17.47], [-0.98, 8.61, 18.04], [-2.98, 10.51, 18.69], [-0.96, 12.4, 19.31], [-2.97, 7.97, 19.94], [-0.98, 9.85, 20.56], [-2.98, 11.75, 21.19], [-0.98, 7.32, 21.82], [-2.98, 9.21, 22.45], [-0.99, 11.1, 23.09], [-2.98, 6.68, 23.71], [-0.99, 8.56, 24.36], [-2.99, 10.44, 24.94], [-0.99, 12.36, 25.62], [-2.99, 7.9, 26.28], [1.0, 1.56, 2.37], [3.0, 6.0, 3.04], [1.0, 4.07, 3.72], [3.0, 2.18, 4.29], [1.0, 0.28, 4.93], [3.0, 4.69, 5.57], [1.0, 2.79, 6.2], [3.0, 0.88, 6.82], [1.0, 5.29, 7.46], [3.0, 3.39, 8.1], [1.01, 1.49, 8.73], [3.0, 5.9, 9.35], [1.0, 4.01, 10.0], [3.02, 2.11, 10.59], [1.0, 0.18, 11.25], [3.03, 4.62, 11.9], [1.01, 2.69, 12.46], [2.98, 0.79, 13.04], [1.09, 4.97, 14.0], [3.12, 3.28, 14.3], [3.09, 0.94, 15.64], [1.03, 2.91, 16.1], [3.0, 4.82, 16.7], [1.04, 0.36, 17.38], [3.0, 2.3, 18.07], [1.0, 4.21, 18.58], [3.0, 6.07, 19.28], [1.02, 1.65, 19.91], [3.0, 3.54, 20.56], [1.02, 5.43, 21.17], [3.01, 1.0, 21.83], [1.01, 2.9, 22.44], [3.0, 4.79, 23.08], [1.01, 0.36, 23.72], [3.01, 2.24, 24.36], [1.01, 4.12, 24.93], [3.0, 6.04, 25.62], [1.0, 1.58, 26.28], [1.0, 7.88, 2.37], [2.99, 12.32, 3.04], [1.0, 10.38, 3.71], [3.0, 8.49, 4.29], [1.0, 6.6, 4.93], [3.0, 11.01, 5.56], [1.0, 9.1, 6.2], [3.0, 7.2, 6.82], [1.0, 11.62, 7.46], [3.0, 9.7, 8.09], [1.0, 7.79, 8.72], [3.0, 12.22, 9.35], [0.98, 10.33, 9.97], [2.98, 8.42, 10.59], [1.0, 6.5, 11.28], [2.97, 10.94, 11.9], [0.96, 9.06, 12.43], [3.02, 7.09, 13.05], [1.05, 11.81, 14.5], [2.89, 9.61, 14.3], [3.16, 7.28, 15.67], [1.04, 9.38, 16.28], [3.06, 11.13, 16.72], [1.03, 6.76, 17.36], [3.05, 8.62, 18.09], [1.03, 10.53, 18.72], [3.03, 12.38, 19.3], [1.03, 7.96, 19.92], [3.04, 9.86, 20.57], [1.02, 11.76, 21.2], [3.02, 7.31, 21.82], [1.02, 9.21, 22.45], [3.01, 11.1, 23.09], [1.01, 6.67, 23.71], [3.0, 8.56, 24.36], [1.01, 10.43, 24.94], [3.0, 12.36, 25.62], [1.0, 7.9, 26.28], [4.99, 7.88, 2.37], [6.99, 12.32, 3.04], [4.99, 10.38, 3.72], [6.99, 8.49, 4.29], [5.0, 6.59, 4.94], [6.99, 11.01, 5.56], [4.99, 9.1, 6.2], [6.99, 7.2, 6.83], [5.0, 11.61, 7.46], [7.0, 9.7, 8.09], [4.99, 7.81, 8.73], [7.0, 12.21, 9.33], [5.0, 10.32, 10.0], [6.99, 8.45, 10.59], [5.01, 6.5, 11.25], [7.0, 11.01, 11.93], [4.98, 9.01, 12.48], [7.0, 7.09, 13.04], [4.89, 11.39, 13.94], [6.98, 9.58, 14.28], [7.01, 7.26, 15.64], [5.02, 9.27, 16.12], [7.04, 11.33, 16.48], [5.06, 6.68, 17.44], [7.03, 8.65, 18.02], [5.06, 10.51, 18.61], [7.03, 12.39, 19.26], [5.03, 7.96, 19.93], [7.02, 9.86, 20.54], [5.03, 11.75, 21.17], [7.01, 7.32, 21.83], [5.01, 9.21, 22.45], [7.0, 11.1, 23.08], [5.01, 6.68, 23.72], [7.0, 8.56, 24.36], [5.0, 10.43, 24.94], [7.0, 12.36, 25.62], [5.0, 7.9, 26.28], [-2.99, 6.5, 11.26], [-1.01, 7.2, 12.72]]}, "run_times": ["search for forms and paths on the learned potential PET-MAD, 30 runs (107 to 177 atoms): 2 to 2,732 s each on 8 vCPUs (AMD EPYC, Intel Xeon).", "search for forms and paths on the learned potential PET-MAD, 3 runs (175 to 177 atoms): 64 to 13,060 s each on 16 vCPUs (AMD EPYC).", "r²SCAN relaxations of forms, paths and saddles in the DFT code, 84 runs (107 to 177 atoms): 61 to 2,252 s each on 8 vCPUs (AMD EPYC, AMD EPYC 9755, Intel Xeon, Intel Xeon 6975P-C).", "r²SCAN single point, with a search for lower electronic states, in the DFT code, 2 runs (176 atoms): 214 to 333 s each on 16 vCPUs (AMD EPYC, Intel Xeon).", "PBEsol stresses of the perfect crystal, for its lattice, in the DFT code (1 atoms): 4 s on 16 vCPUs (AMD EPYC).", "PBEsol single point, with a search for lower electronic states, in the DFT code, 3 runs (176 atoms): 132 to 138 s each on 16 vCPUs (AMD EPYC).", "RPBE stresses of the perfect crystal, for its lattice, in the DFT code (1 atoms): 4 s on 16 vCPUs (AMD EPYC).", "RPBE single point, with a search for lower electronic states, in the DFT code, 3 runs (176 atoms): 125 to 183 s each on 16 vCPUs (AMD EPYC, Intel Xeon).", "r²SCAN single point, with a search for lower electronic states, in the DFT code, 19 runs (175 to 177 atoms): 22 to 31 s each on one H100.", "PBEsol single point, with a search for lower electronic states, in the DFT code, 7 runs (175 to 177 atoms): 15 to 19 s each on one H100.", "RPBE single point, with a search for lower electronic states, in the DFT code, 7 runs (175 to 177 atoms): 16 to 24 s each on one H100.", "r²SCAN relaxations of forms, paths and saddles in the DFT code, 6 runs (177 atoms): 8 to 20 s each on one H100.", "force constants on the learned potential PET-MAD, from which DFT's optimiser starts, 5 runs (177 atoms): 49 to 67 s each on 8 vCPUs (AMD EPYC, Intel Xeon).", "r²SCAN single point, with a search for lower electronic states, in the DFT code, 5 runs (107 to 108 atoms): 103 to 130 s each on 8 vCPUs (AMD EPYC).", "PBEsol single point, with a search for lower electronic states, in the DFT code, 5 runs (107 to 108 atoms): 45 to 67 s each on 8 vCPUs (AMD EPYC).", "RPBE single point, with a search for lower electronic states, in the DFT code, 5 runs (107 to 108 atoms): 45 to 63 s each on 8 vCPUs (AMD EPYC)."]}